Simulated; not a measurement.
{"formula": "Li14Cr2N8H", "space_group": "P-3", "property": "magnetic ground state among collinear orders", "method": {"name": "r²SCAN", "program": "dft", "known_error": "On metals of V to Ni other than oxides and halides in our tests, it told rightly whether a magnet has a net moment or is an antiferromagnet in 82 of 96, made strong magnets' net moments 14% too large on average, and gave moments to 13 of 22 that have no magnetic order. Its competing phases and elements may have used any of our builds. Put on one zero, their energies agreed within 0.13 meV per atom in nine of ten, but about one magnetic run in fifty ended in another state."}, "notes": ["The moments are spins alone, and a site's is that within a sphere whose radius is about 0.4 of its atom's shortest bond.", "The polarisation is averaged over about 0.1 eV.", "r²SCAN can give a metal moments that are too large, or that the real one lacks, and can choose the wrong order."], "caution": "Some of these results are doubtful; see the notes after them.", "values": {"magnetic_order": "ferromagnetic", "kind_of_order_is_decided_in_this_method": false, "net_moment_μB_per_formula_unit": 1.0, "magnetisation_T": 0.049, "site_moments_μB": {"Cr": 0.43}, "spin_polarisation_at_fermi_level_percent": 100, "whole_band_gap_of_the_insulating_spin_eV": 3.05, "list_of_orders": [{"order": "parallel spins", "energy_meV_per_magnetic_atom": 0}, {"order": "spins opposed in 1/3 of the Cr–Cr pairs at 5.14 Å and 2/3 at 5.47 Å", "energy_meV_per_magnetic_atom": 4.2}, {"order": "spins opposed in 1/3 of the Cr–Cr pairs at 5.14 Å and 1/3 at 5.47 Å", "energy_meV_per_magnetic_atom": 6.2}, {"order": "spins opposed in 2/3 of the Cr–Cr pairs at 5.14 Å and 2/3 at 5.47 Å", "energy_meV_per_magnetic_atom": 7.1}, {"order": "spins opposed in all of the Cr–Cr pairs at 5.14 Å and none at 5.47 Å", "energy_meV_per_magnetic_atom": 13.9}]}, "structure": {"cell": {"a": 5.776, "c": 8.241}, "sites": [["Li", "2c", 0, 0, 0.2702], ["Li", "6g", 0.0467, 0.3805, 0.097], ["Li", "6g", 0.0729, 0.6931, 0.4119], ["Cr", "2d", "1/3", "2/3", 0.7371], ["N", "2d", "1/3", "2/3", 0.9527], ["N", "6g", 0.0586, 0.6923, 0.6676], ["H", "1a", 0, 0, 0]], "relaxed_in": "r²SCAN", "starting_structure": "a guess, made by putting other elements into another crystal's structure, and relaxing or resizing it with learned potentials"}, "ground_state": {"method": "r²SCAN", "program": "dft", "energy_above_hull_meV_per_atom": 0}, "notes_on_the_results": {"notes": ["By their coarse meshes of k-points, the list's energies can be several meV off.", "The magnetic order is undecided, since the lowest states are too close to rank with confidence. One of them has opposed spins and no net moment, and the values are for another.", "This is the lowest state found from 14 collinear starts. The list's distances and energies, per Cr, are from rougher runs with fewer k-points, on the structure relaxed from parallel spins. With the two compared states relaxed and with the full k-points, the best other state lies 3.2 meV per Cr higher. The list leaves out further states, from +8.9 up.", "The ground state's Fermi level lies about 0.2 eV above a gap of about 2.2 eV, with 1 electron between them for every 25 atoms. A functional without exact exchange, or a high symmetry, can spread out a carrier that the real crystal traps. It is a half-metal, with its gap in the minority spin.", "Without a U, r²SCAN may turn an insulating nitride with moments into a metal: in our tests HSE06 opened a gap of over 0.3 eV in 12 of 40 such metals."]}}